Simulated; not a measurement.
{"series": "Core-level shifts of the host's atoms around an interstitial guest next to a vacancy of O in wurtzite BeO", "what_changes": "the guest and the charge, and with them at times the shape or the kind of site", "about": "These values are gathered from the members' own records, and the series may have further members that aren't given here. A pair of members is compared in the methods that have both. The methods disagree on it if two put it in opposite orders, each by more than any stated margin, and it's otherwise too close to tell if one is within that margin. Signs are counted likewise. A percentage is null where the mean size is within the margin. Agreement between methods doesn't show that they're right.", "quantities": [{"quantity": "the Be 1s shift of the defect's own Be, or else of the one whose bonds it changes most, or if our count of bonds finds none, of the one within 5.5 Å that has the largest initial-state shift, against its own site in the perfect crystal (or, if it's on none, the mean of the sites), in eV", "methods_and_checks": ["Each is a ΔSCF shift in VASP, with a whole core hole, on r²SCAN's structure in a cell of 224 sites, and is positive for a higher binding energy. A small v is a vacancy. This method missed its lab check: r²SCAN's shifts of hosts' atoms were a mean 56% off those measured for the same bonds at surfaces, at interfaces and in films, mostly too large at charged defects and too small at neutral ones, and its shifts of guests were 89% off. That of Si–H in silicon had the wrong sign, and no metal's line was checked. For Be 1s, r²SCAN's initial-state shifts are rough, and so are its screening parts. The whole shifts aren't affected."], "members": [{"member": "v_O–H_i(+1)", "note": "The Be is on or near a site of its own, 1.9 Å from the nearest part of the defect, and has 3 O at 1.58 Å. The H fills the vacancy, so this is simply H on that site.", "r²SCAN": 1.1, "HSE06": 1.13, "PBEsol": 1.07}, {"member": "v_O–H_i(-1)", "note": "The Be is on or near a site of its own, 1.4 Å from the nearest part of the defect, and has 1 H at 1.36 Å and 3 O at 1.70 to 1.81 Å.", "r²SCAN": -1.41, "HSE06": -1.3, "PBEsol": -1.33}, {"member": "v_O–H_i(-3)", "note": "The Be is on or near a site of its own, 1.3 Å from the nearest part of the defect, and has 1 H at 1.33 Å, 1 O at 1.80 Å and 4 Be at 1.89 to 2.04 Å.", "r²SCAN": -5.74, "HSE06": -5.66, "PBEsol": -5.38}], "agreement": {"margin": 0.1, "all methods": {"on_each_member's_sign": {"agree": 3, "disagree": 0}, "on_each_pair's_order": {"agree": 3, "disagree": 0}}, "HSE06 against r²SCAN": {"on_each_member's_sign": {"agree": 3, "disagree": 0}, "on_each_pair's_order": {"agree": 3, "disagree": 0}, "mean_difference": 0.0733, "mean_absolute_difference_as_percent_of_the_mean_size": 2.7, "mean_absolute_difference_in_changes_between_members_as_percent_of_their_mean_size": 1.2}, "PBEsol against r²SCAN": {"on_each_member's_sign": {"agree": 3, "disagree": 0}, "on_each_pair's_order": {"agree": 3, "disagree": 0}, "mean_difference": 0.137, "mean_absolute_difference_as_percent_of_the_mean_size": 5.7, "mean_absolute_difference_in_changes_between_members_as_percent_of_their_mean_size": 5.7}}}, {"quantity": "the O 1s shift of any O that is bonded to H, or else of the defect's own O, or else of the one whose bonds it changes most, or if our count of bonds finds none, of the one within 5.5 Å that has the largest initial-state shift, against its own site in the perfect crystal (or, if it's on none, the mean of the sites), in eV", "methods_and_checks": ["Each is a ΔSCF shift in VASP, with a whole core hole, on r²SCAN's structure in a cell of 224 sites, and is positive for a higher binding energy. A small v is a vacancy. This method missed its lab check: r²SCAN's shifts of hosts' atoms were a mean 56% off those measured for the same bonds at surfaces, at interfaces and in films, mostly too large at charged defects and too small at neutral ones, and its shifts of guests were 89% off. That of Si–H in silicon had the wrong sign, and no metal's line was checked."], "members": [{"member": "v_O–H_i(+1)", "note": "The O is on or near a site of its own, 2.7 Å from the nearest part of the defect, and has 4 Be at 1.58 to 1.68 Å. It was chosen for its initial-state shift. The H fills the vacancy, so this is simply H on that site.", "r²SCAN": 0.8, "HSE06": 0.81, "PBEsol": 0.78}, {"member": "v_O–H_i(-1)", "note": "The O is on or near a site of its own, 2.0 Å from the nearest part of the defect, and has 4 Be at 1.58 to 1.70 Å. It was chosen for its initial-state shift.", "r²SCAN": -1.15, "HSE06": -1.15, "PBEsol": -1.12}, {"member": "v_O–H_i(-3)", "note": "The O is on or near a site of its own, 2.1 Å from the nearest part of the defect, and has 3 Be at 1.52 to 1.57 Å.", "r²SCAN": -3.37, "HSE06": -3.39, "PBEsol": -3.31}], "agreement": {"margin": 0.1, "all methods": {"on_each_member's_sign": {"agree": 3, "disagree": 0}, "on_each_pair's_order": {"agree": 3, "disagree": 0}}, "HSE06 against r²SCAN": {"on_each_member's_sign": {"agree": 3, "disagree": 0}, "on_each_pair's_order": {"agree": 3, "disagree": 0}, "mean_difference": -0.00333, "mean_absolute_difference_as_percent_of_the_mean_size": 0.6, "mean_absolute_difference_in_changes_between_members_as_percent_of_their_mean_size": 0.7}, "PBEsol against r²SCAN": {"on_each_member's_sign": {"agree": 3, "disagree": 0}, "on_each_pair's_order": {"agree": 3, "disagree": 0}, "mean_difference": 0.0233, "mean_absolute_difference_as_percent_of_the_mean_size": 2.1, "mean_absolute_difference_in_changes_between_members_as_percent_of_their_mean_size": 1.9}}}]}